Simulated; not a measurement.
{"material": "P-4m2 CdZnTe₂(112) [zincblende (110)] on P-3m1 ZrS₂(0001)", "family": "junctions of semiconductors and insulators", "design": {"substrate": "ZrS2", "film": "CdZnTe2", "fit": 1}, "method": "One abrupt interface between two stoichiometric slabs in vacuum, at 0 K, with the film strained to the substrate. Indices are on the axes of each space group's standard setting. Each crystal was relaxed beforehand in r²SCAN+rVV10 in VASP. The learned potential PET-MAD ranked its faces and endings, and with D3 chose the arrangement, and but for magnetic metals and some other magnets set the film's thinning and inner displacements and each slab's far face, which DFT holds as they are. r²SCAN+rVV10 in our DFT code (PAW, 480 eV, dipole correction) relaxed up to 6 Å on each side of the interface, and the same atoms of each slab alone, for up to three pairs of endings. The values are those of the pair with the highest work of separation less the cost of its two cuts, which is the potential's less what the bare slabs gain in DFT. Band edges are those of the unstrained bulk crystals in HSE06, plus any spin–orbit shift from r²SCAN in VASP, lined up by the atoms' potentials in each slab's middle, and followed to the interface along any field there.", "check_against_measurements": {"summary": "The valence offsets were compared with published measurements on 103 pairs, whatever face was measured, and the conduction offsets on 40, many of them derived from measured gaps. They were 0.91 and 0.93 eV off (root mean square). Half of the valence offsets were within 0.38 eV, but 19 missed by over 1 eV, and the worst by 3.9 eV. Sorted afterwards, those with a face that is said to be made neutral by a partly filled plane, or with a warning of a field, did no better than predicting no change, and those with a gap of over 6 eV were about 1.2 eV off. The work and the dipole are unchecked. About a fifth of the library was added after this comparison: most of its magnets, ordered alloys and semimetals, every crystal of over 24 atoms, and those with Pr, Nd or a noble gas.", "properties": {"valence offset": {"bar": "missed, with a mean error in a change of 0.92 eV, against a bar of 0.35 and 1.76 for predicting no change", "least_change_taken_as_resolved": "0.95 eV"}, "conduction offset": {"bar": "missed, with a mean error in a change of 0.70 eV, against a bar of 0.35 and 1.42 for predicting no change", "least_change_taken_as_resolved": "0.95 eV"}}}, "warnings": ["CdZnTe₂ is a small ordered cell, which stands for a crystal whose mixed atoms are usually disordered. Its gap and band edges may differ from a random one's by a few tenths of an eV.", "Nothing tests how far the two crystals would react in time, or whether this interface could be grown. Other faces, endings or oxygen contents can give very different values."], "substrate": {"formula": "ZrS2", "space_group": "P-3m1", "lattice_lengths_A": [3.678, 3.678, 5.856], "face": "(0001)", "cells_in_the_ending": 1, "outer_planes_before_relaxing": "S, Zr at 1.4 Å, S at 2.9 Å", "on_the_relaxed_bare_face": "each element's outermost atom lies at a depth of 0.0 Å for S and 1.4 Å for Zr", "hse06_gap_eV": 1.67, "r2scan_rvv10_gap_without_spin_orbit_coupling_eV": 1.17, "spin_orbit_coupling_included": true, "bare_ionisation_energy_eV": 6.84, "bare_electron_affinity_eV": 5.17}, "film": {"formula": "CdZnTe2", "space_group": "P-4m2", "lattice_lengths_A": [4.431, 4.431, 6.381], "face": "(112)", "cells_in_the_ending": 1, "outer_planes_before_relaxing": "CdZnTe₂, CdZnTe₂ at 2.3 Å", "on_the_relaxed_bare_face": "each element's outermost atom lies at a depth of 0.0 Å for Te, 0.8 Å for Cd and 0.8 Å for Zn", "note": "The lattice lengths are the unstrained crystal's, and the bare levels the strained film's.", "hse06_gap_eV": 1.53, "r2scan_rvv10_gap_without_spin_orbit_coupling_eV": 1.36, "spin_orbit_coupling_included": true, "bare_ionisation_energy_eV": 5.38, "bare_electron_affinity_eV": 3.85}, "fit": "2 cells of CdZnTe₂(112) on 10 of ZrS₂(0001), with [1-10] along [1-100], in 117.1 Å² and 200 atoms; the film is strained by +2.8% and +1.7% in the plane and −1.6% along its normal", "values": {"valence_offset_eV": 1.34, "conduction_offset_eV": 1.2, "work_of_separation_J_per_m2": 0.19, "shortest_distance_across_A": 3.51, "interface_dipole_eV": -0.13, "alignment": "staggered (type II), with the lower conduction edge in ZrS₂ and the higher valence edge in CdZnTe₂"}, "standard_errors": {}, "definitions": {"valence_offset_eV": "The film's valence edge less the substrate's.", "conduction_offset_eV": "The film's conduction edge less the substrate's.", "work_of_separation_J_per_m2": "The energy to part the interface into two relaxed slabs, with the film still strained.", "shortest_distance_across_A": "The shortest distance between an atom of the substrate and one of the film.", "interface_dipole_eV": "How far joining raises the film's levels against the substrate's, from where a common vacuum level puts them."}, "search": ["the learned potential PET-MAD, with D3's dispersion, relaxed 32 placings, and has a work of separation of 0.25 J/m² for this one", "ZrS₂ ends, before relaxing and in one cell of its face, in S, Zr at 1.4 Å, S at 2.9 Å", "CdZnTe₂ ends, before relaxing and in one cell of its face, in CdZnTe₂, CdZnTe₂ at 2.3 Å", "CdZnTe₂'s indices are on its ordered cell's axes, and its (112) is the (110) face of its parent zincblende"], "other_endings": [], "bonding": "shortest distance across 3.51 Å (Te–S, the film's atom first); contacts within 1.17 times their covalent radii and 0.7 Å of both atoms' shortest: none", "structure": {"cell_A": [[0.0, 6.37, 0.0], [-18.389, 0.0, 0.0], [0.0, 0.0, 57.6]], "symbols": "S Zr S S Zr S S Zr S S Zr S S Zr S S Zr S S Zr S S Zr S S Zr S S Zr S S Zr S S Zr S S Zr S S Zr S S Zr S S Zr S S Zr S S Zr S S Zr S S Zr S S Zr S S Zr S S Zr S S Zr S S Zr S S Zr S S Zr S S Zr S S Zr S S Zr S S Zr S S Zr S S Zr S S Zr S S Zr S S Zr S S Zr S S Zr S S Zr S S Zr S Te Cd Zn Te Te Cd Zn Te Te Cd Zn Te Te Cd Zn Te Te Cd Zn Te Te Cd Zn Te Te Cd Zn Te Te Cd Zn Te Te Cd Zn Te Te Cd Zn Te Te Cd Zn Te Te Cd Zn Te Te Cd Zn Te Te Cd Zn Te Te Cd Zn Te Te Cd Zn Te Te Cd Zn Te Te Cd Zn Te Te Cd Zn Te Te Cd Zn Te", "substrate_atoms": 120, "positions_from_the_learned_potential_A": [[-12.87, 1.05, 7.07], [-14.72, 6.36, 8.51], [-14.71, 2.12, 9.95], [-12.87, 1.06, 12.87], [-14.71, -0.0, 14.31], [-14.71, 2.12, 15.75], [-12.87, 1.06, 18.72], [-14.71, -0.0, 20.17], [-14.71, 2.12, 21.61], [-12.83, 1.04, 24.53], [-14.69, 6.35, 25.94], [-14.71, 2.12, 27.38], [-14.71, 4.24, 7.07], [-16.55, 3.17, 8.51], [-16.55, 5.3, 9.95], [-14.71, 4.25, 12.87], [-16.55, 3.19, 14.31], [-16.55, 5.31, 15.75], [-14.71, 4.25, 18.72], [-16.55, 3.19, 20.17], [-16.55, 5.31, 21.61], [-14.68, 4.24, 24.51], [-16.53, 3.18, 25.92], [-16.53, 5.3, 27.4], [-9.2, 1.05, 7.07], [-11.04, 6.36, 8.51], [-11.03, 2.12, 9.95], [-9.19, 1.06, 12.87], [-11.03, -0.0, 14.31], [-11.03, 2.12, 15.75], [-9.19, 1.06, 18.72], [-11.03, -0.0, 20.17], [-11.03, 2.12, 21.61], [-9.15, 1.04, 24.58], [-11.02, 6.34, 25.99], [-11.04, 2.1, 27.45], [-11.03, 4.24, 7.07], [-12.88, 3.17, 8.51], [-12.87, 5.3, 9.95], [-11.03, 4.25, 12.87], [-12.87, 3.19, 14.31], [-12.87, 5.31, 15.75], [-11.03, 4.25, 18.72], [-12.87, 3.19, 20.17], [-12.87, 5.31, 21.61], [-10.98, 4.21, 24.56], [-12.86, 3.16, 25.95], [-12.86, 5.28, 27.4], [-5.52, 1.05, 7.07], [-7.36, 6.36, 8.51], [-7.36, 2.12, 9.95], [-5.52, 1.06, 12.87], [-7.36, -0.0, 14.31], [-7.36, 2.12, 15.75], [-5.52, 1.06, 18.72], [-7.36, -0.0, 20.17], [-7.36, 2.12, 21.61], [-5.52, 1.05, 24.56], [-7.33, 6.32, 26.01], [-7.32, 2.1, 27.52], [-7.36, 4.24, 7.07], [-9.2, 3.17, 8.51], [-9.19, 5.3, 9.95], [-7.36, 4.25, 12.87], [-9.19, 3.19, 14.31], [-9.19, 5.31, 15.75], [-7.36, 4.25, 18.72], [-9.19, 3.19, 20.17], [-9.19, 5.31, 21.61], [-7.34, 4.2, 24.58], [-9.18, 3.15, 26.02], [-9.17, 5.28, 27.42], [-1.84, 1.05, 7.07], [-3.68, 6.36, 8.51], [-3.68, 2.12, 9.95], [-1.84, 1.06, 12.87], [-3.68, -0.0, 14.31], [-3.68, 2.12, 15.75], [-1.84, 1.06, 18.72], [-3.68, -0.0, 20.17], [-3.68, 2.12, 21.61], [-1.82, 1.05, 24.52], [-3.65, 6.34, 25.96], [-3.63, 2.11, 27.41], [-3.68, 4.24, 7.07], [-5.52, 3.17, 8.51], [-5.52, 5.3, 9.95], [-3.68, 4.25, 12.87], [-5.52, 3.19, 14.31], [-5.52, 5.31, 15.75], [-3.68, 4.25, 18.72], [-5.52, 3.19, 20.17], [-5.52, 5.31, 21.61], [-3.68, 4.23, 24.53], [-5.48, 3.16, 26.0], [-5.48, 5.28, 27.43], [-16.55, 1.05, 7.07], [-0.0, 6.36, 8.51], [-0.0, 2.12, 9.95], [-16.55, 1.06, 12.87], [0.0, 0.0, 14.31], [0.0, 2.12, 15.75], [-16.55, 1.06, 18.72], [0.0, 0.0, 20.17], [0.0, 2.12, 21.61], [-16.53, 1.05, 24.51], [-18.37, 6.35, 25.95], [-18.36, 2.12, 27.38], [-0.0, 4.24, 7.07], [-1.84, 3.17, 8.51], [-1.84, 5.3, 9.95], [0.0, 4.25, 12.87], [-1.84, 3.19, 14.31], [-1.84, 5.31, 15.75], [0.0, 4.25, 18.72], [-1.84, 3.19, 20.17], [-1.84, 5.31, 21.61], [-18.37, 4.25, 24.5], [-1.81, 3.17, 25.94], [-1.82, 5.29, 27.4], [-16.73, 3.73, 50.53], [-5.08, 4.82, 49.77], [-0.55, 4.87, 49.72], [-2.68, 3.53, 50.4], [-0.58, 0.6, 48.18], [-16.57, 2.15, 48.2], [-2.78, 2.14, 48.16], [-4.98, 0.6, 48.02], [-2.84, 3.76, 46.02], [-0.45, 5.29, 45.92], [-5.04, 5.32, 45.92], [-16.43, 3.76, 45.84], [-5.1, 0.57, 43.8], [-2.7, 2.1, 43.72], [-16.49, 2.13, 43.72], [-0.3, 0.57, 43.64], [-16.55, 3.75, 41.6], [-4.96, 5.29, 41.52], [-0.36, 5.32, 41.52], [-2.56, 3.76, 41.43], [-0.42, 0.57, 39.4], [-16.41, 2.1, 39.31], [-2.62, 2.13, 39.32], [-4.81, 0.57, 39.23], [-2.68, 3.75, 37.2], [-0.28, 5.29, 37.11], [-4.87, 5.32, 37.12], [-16.26, 3.76, 37.03], [-4.96, 0.54, 35.0], [-2.56, 2.08, 34.93], [-16.32, 2.14, 34.92], [-0.14, 0.59, 34.86], [-16.41, 3.78, 32.83], [-4.89, 5.3, 32.64], [-0.21, 5.33, 32.72], [-2.43, 3.81, 32.7], [-0.32, 0.36, 30.52], [-7.13, 1.76, 30.54], [-2.43, 1.73, 31.14], [-4.61, 0.56, 30.41], [-7.54, 3.73, 50.53], [-14.27, 4.82, 49.77], [-9.74, 4.87, 49.72], [-11.87, 3.53, 50.4], [-9.77, 0.6, 48.18], [-7.38, 2.15, 48.2], [-11.98, 2.14, 48.16], [-14.18, 0.6, 48.02], [-12.04, 3.76, 46.02], [-9.64, 5.29, 45.92], [-14.23, 5.32, 45.92], [-7.24, 3.76, 45.84], [-14.3, 0.57, 43.8], [-11.9, 2.1, 43.72], [-7.3, 2.13, 43.72], [-9.49, 0.57, 43.64], [-7.36, 3.75, 41.6], [-14.15, 5.29, 41.52], [-9.55, 5.32, 41.52], [-11.75, 3.76, 41.43], [-9.62, 0.57, 39.4], [-7.22, 2.1, 39.31], [-11.81, 2.13, 39.32], [-14.01, 0.57, 39.23], [-11.87, 3.75, 37.2], [-9.47, 5.29, 37.11], [-14.07, 5.32, 37.12], [-7.07, 3.76, 37.03], [-14.14, 0.56, 35.01], [-11.73, 2.07, 34.93], [-7.13, 2.15, 34.88], [-9.32, 0.57, 34.85], [-7.22, 3.68, 32.69], [-14.0, 5.3, 32.67], [-9.33, 5.33, 32.7], [-11.58, 3.8, 32.7], [-9.56, 0.37, 30.52], [-16.32, 1.68, 30.98], [-11.66, 1.74, 31.13], [-13.85, 0.57, 30.42]], "relaxed_positions_A": [[-12.87, 1.05, 7.07], [-14.72, 6.36, 8.51], [-14.71, 2.12, 9.95], [-12.87, 1.06, 12.87], [-14.71, 0.0, 14.31], [-14.71, 2.12, 15.75], [-12.87, 1.06, 18.72], [-14.71, 0.0, 20.17], [-14.71, 2.12, 21.61], [-12.85, 1.06, 24.52], [-14.69, 6.36, 25.94], [-14.71, 2.12, 27.39], [-14.71, 4.24, 7.07], [-16.55, 3.17, 8.51], [-16.55, 5.3, 9.95], [-14.71, 4.25, 12.87], [-16.55, 3.19, 14.31], [-16.55, 5.31, 15.75], [-14.71, 4.25, 18.72], [-16.55, 3.19, 20.17], [-16.55, 5.31, 21.61], [-14.69, 4.24, 24.51], [-16.54, 3.19, 25.95], [-16.53, 5.31, 27.41], [-9.2, 1.05, 7.07], [-11.04, 6.36, 8.51], [-11.03, 2.12, 9.95], [-9.19, 1.06, 12.87], [-11.03, 0.0, 14.31], [-11.03, 2.12, 15.75], [-9.19, 1.06, 18.72], [-11.03, 0.0, 20.17], [-11.03, 2.12, 21.61], [-9.17, 1.06, 24.54], [-11.02, 6.34, 25.95], [-11.03, 2.1, 27.43], [-11.03, 4.24, 7.07], [-12.88, 3.17, 8.51], [-12.87, 5.3, 9.95], [-11.03, 4.25, 12.87], [-12.87, 3.19, 14.31], [-12.87, 5.31, 15.75], [-11.03, 4.25, 18.72], [-12.87, 3.19, 20.17], [-12.87, 5.31, 21.61], [-11.01, 4.22, 24.53], [-12.86, 3.18, 25.97], [-12.86, 5.3, 27.39], [-5.52, 1.05, 7.07], [-7.36, 6.36, 8.51], [-7.36, 2.12, 9.95], [-5.52, 1.06, 12.87], [-7.36, 0.0, 14.31], [-7.36, 2.12, 15.75], [-5.52, 1.06, 18.72], [-7.36, 0.0, 20.17], [-7.36, 2.12, 21.61], [-5.52, 1.06, 24.53], [-7.34, 6.33, 25.96], [-7.33, 2.1, 27.46], [-7.36, 4.24, 7.07], [-9.2, 3.17, 8.51], [-9.19, 5.3, 9.95], [-7.36, 4.25, 12.87], [-9.19, 3.19, 14.31], [-9.19, 5.31, 15.75], [-7.36, 4.25, 18.72], [-9.19, 3.19, 20.17], [-9.19, 5.31, 21.61], [-7.35, 4.21, 24.54], [-9.18, 3.16, 26.01], [-9.18, 5.29, 27.4], [-1.84, 1.05, 7.07], [-3.68, 6.36, 8.51], [-3.68, 2.12, 9.95], [-1.84, 1.06, 12.87], [-3.68, 0.0, 14.31], [-3.68, 2.12, 15.75], [-1.84, 1.06, 18.72], [-3.68, 0.0, 20.17], [-3.68, 2.12, 21.61], [-1.82, 1.06, 24.52], [-3.66, 6.36, 25.94], [-3.65, 2.12, 27.4], [-3.68, 4.24, 7.07], [-5.52, 3.17, 8.51], [-5.52, 5.3, 9.95], [-3.68, 4.25, 12.87], [-5.52, 3.19, 14.31], [-5.52, 5.31, 15.75], [-3.68, 4.25, 18.72], [-5.52, 3.19, 20.17], [-5.52, 5.31, 21.61], [-3.67, 4.24, 24.52], [-5.5, 3.17, 25.99], [-5.5, 5.3, 27.4], [-16.55, 1.05, 7.07], [-0.0, 6.36, 8.51], [-0.0, 2.12, 9.95], [-16.55, 1.06, 12.87], [0.0, 0.0, 14.31], [0.0, 2.12, 15.75], [-16.55, 1.06, 18.72], [0.0, 0.0, 20.17], [0.0, 2.12, 21.61], [-16.54, 1.06, 24.52], [-18.37, 6.37, 25.96], [-18.37, 2.14, 27.4], [-0.0, 4.24, 7.07], [-1.84, 3.17, 8.51], [-1.84, 5.3, 9.95], [0.0, 4.25, 12.87], [-1.84, 3.19, 14.31], [-1.84, 5.31, 15.75], [0.0, 4.25, 18.72], [-1.84, 3.19, 20.17], [-1.84, 5.31, 21.61], [-18.37, 4.26, 24.52], [-1.82, 3.19, 25.96], [-1.83, 5.31, 27.39], [-16.72, 3.74, 50.62], [-5.07, 4.82, 49.86], [-0.54, 4.88, 49.81], [-2.67, 3.54, 50.49], [-0.57, 0.6, 48.27], [-16.56, 2.16, 48.29], [-2.78, 2.15, 48.25], [-4.97, 0.61, 48.11], [-2.84, 3.76, 46.11], [-0.44, 5.29, 46.01], [-5.03, 5.32, 46.01], [-16.42, 3.76, 45.93], [-5.09, 0.57, 43.89], [-2.69, 2.11, 43.81], [-16.48, 2.14, 43.81], [-0.29, 0.58, 43.73], [-16.55, 3.76, 41.69], [-4.95, 5.29, 41.61], [-0.35, 5.32, 41.61], [-2.55, 3.76, 41.52], [-0.41, 0.57, 39.49], [-16.4, 2.11, 39.41], [-2.61, 2.14, 39.41], [-4.8, 0.58, 39.32], [-2.67, 3.76, 37.29], [-0.27, 5.29, 37.2], [-4.86, 5.32, 37.21], [-16.26, 3.76, 37.12], [-4.95, 0.55, 35.07], [-2.56, 2.08, 35.03], [-16.32, 2.14, 35.02], [-0.13, 0.59, 34.93], [-16.4, 3.77, 32.9], [-4.83, 5.3, 32.74], [-0.2, 5.34, 32.8], [-2.4, 3.79, 32.77], [-0.32, 0.33, 30.57], [-7.12, 1.67, 31.0], [-2.43, 1.69, 31.25], [-4.63, 0.55, 30.47], [-7.53, 3.74, 50.62], [-14.26, 4.82, 49.86], [-9.73, 4.88, 49.81], [-11.87, 3.54, 50.49], [-9.77, 0.6, 48.27], [-7.37, 2.16, 48.29], [-11.97, 2.15, 48.25], [-14.17, 0.61, 48.11], [-12.03, 3.76, 46.11], [-9.63, 5.29, 46.01], [-14.23, 5.32, 46.01], [-7.23, 3.76, 45.93], [-14.29, 0.57, 43.89], [-11.89, 2.11, 43.81], [-7.29, 2.14, 43.81], [-9.49, 0.58, 43.73], [-7.35, 3.76, 41.69], [-14.15, 5.29, 41.61], [-9.55, 5.32, 41.61], [-11.74, 3.76, 41.52], [-9.61, 0.57, 39.49], [-7.21, 2.11, 39.41], [-11.8, 2.14, 39.41], [-14.0, 0.58, 39.32], [-11.86, 3.76, 37.29], [-9.47, 5.29, 37.2], [-14.06, 5.32, 37.21], [-7.06, 3.76, 37.12], [-14.14, 0.55, 35.08], [-11.75, 2.08, 35.03], [-7.12, 2.15, 35.01], [-9.32, 0.58, 34.93], [-7.21, 3.75, 32.87], [-14.01, 5.3, 32.74], [-9.37, 5.34, 32.8], [-11.59, 3.8, 32.78], [-9.53, 0.36, 30.58], [-16.33, 1.66, 31.09], [-11.65, 1.72, 31.24], [-13.84, 0.56, 30.48]], "largest_force_eV_per_A": 0.039}, "run_times": ["structure search with the learned potential PET-MAD and D3 (200 atoms): 200 s on 16 vCPUs (Intel Xeon).", "r²SCAN+rVV10 potentials and edges of a bulk crystal in our DFT code, 2 runs (3 to 4 atoms): 5 to 11 s each on 16 vCPUs (AMD EPYC, Intel Xeon).", "HSE06 band edges of a bulk crystal in our DFT code, 2 runs (3 to 4 atoms): 8 s each on 16 vCPUs (AMD EPYC).", "r²SCAN+rVV10 relaxation of a slab in our DFT code (200 atoms): 1,013 s on 60 vCPUs (Intel Xeon).", "r²SCAN+rVV10 single point of a slab in our DFT code (200 atoms): 253 s on 60 vCPUs (Intel Xeon).", "r²SCAN+rVV10 relaxation of a slab in our DFT code, 2 runs (80 to 120 atoms): 129 to 185 s each on 16 vCPUs (Intel Xeon).", "r²SCAN+rVV10 single point of a slab in our DFT code, 2 runs (80 to 120 atoms): 160 to 163 s each on 16 vCPUs (Intel Xeon)."]}